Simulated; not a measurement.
{"series": "Diffusion of Zn along the Σ5 (310)[001] symmetric tilt boundary of metals", "what_changes": "the host", "about": "These values are gathered from the members' own records, and the series may have further members that aren't given here. A pair of members is compared in the methods that have both. The methods disagree on it if two put it in opposite orders, each by more than any stated margin, and it's otherwise too close to tell if one is within that margin. Signs are counted likewise. A percentage is null where the mean size is within the margin. Agreement between methods doesn't show that they're right.", "quantities": [{"quantity": "activation energy in the easiest direction, in eV", "methods_and_checks": ["r²SCAN forms and saddles in the DFT code, from a learned potential's search, with the other methods as single points on those structures, scaled to their own lattices. They're at 0 K, with one defect in a small periodic cell. Each activation energy counts from the lowest state in its own cell, so a boundary that binds the mover can have a higher one than the crystal and still carry more. H, B, C, N and O were made to travel only as interstitials. This sort missed its lab check, of activation energies in metals. Differences between guests in one metal were off by 0.41 eV, or 148% of their measured size. Differences between metals' self-diffusion were off by 0.50 eV, or 54% of their measured size. Most guests' measurements are of the triple product, which includes segregation, and were compared with the route's top over the guest in the perfect crystal. The median of three of our higher-energy boundaries stood for a polycrystal. Each was taken in its easiest direction, though a real polycrystal needs the harder ones too."], "members": [{"member": "Al (fcc)", "r²SCAN": 0.66, "PBEsol": 0.5, "RPBE": 0.5}, {"member": "Cu (fcc)", "r²SCAN": 0.81, "PBEsol": 0.81, "RPBE": 0.72}, {"member": "Mo (bcc)", "note": "For Zn as an interstitial, or on a site beside an interstitial Mo atom, at the boundary: at its highest point in either direction the two sides have sheared by 0.4 Å, which one defect couldn't do to a wide boundary, so that barrier may depend on the cell's width.", "r²SCAN": 2.47, "PBEsol": 2.27, "RPBE": 2.27}, {"member": "Rh (fcc)", "note": "For Zn as an interstitial, or on a site beside an interstitial Rh atom, at the boundary: its highest hop along [001] moves 7 atoms at once, by 9.6 Å in all, in a cell only 9.7 Å wide, so its barrier may depend on that width.", "r²SCAN": 1.39, "PBEsol": 1.48, "RPBE": 1.27}, {"member": "Ir (fcc)", "r²SCAN": 2.13, "PBEsol": 2.15, "RPBE": 2.01}], "agreement": {"margin": 0.05, "all methods": {"on_each_member's_sign": {"agree": 5, "disagree": 0}, "on_each_pair's_order": {"agree": 10, "disagree": 0}}, "PBEsol against r²SCAN": {"on_each_member's_sign": {"agree": 5, "disagree": 0}, "on_each_pair's_order": {"agree": 10, "disagree": 0}, "mean_difference": -0.05, "mean_absolute_difference_as_percent_of_the_mean_size": 6.3, "mean_absolute_difference_in_changes_between_members_as_percent_of_their_mean_size": 15.4}, "RPBE against r²SCAN": {"on_each_member's_sign": {"agree": 5, "disagree": 0}, "on_each_pair's_order": {"agree": 10, "disagree": 0}, "mean_difference": -0.138, "mean_absolute_difference_as_percent_of_the_mean_size": 9.2, "mean_absolute_difference_in_changes_between_members_as_percent_of_their_mean_size": 5.3}}}, {"quantity": "segregation energy of the lowest state, in eV (negative where it's bound)", "methods_and_checks": ["r²SCAN forms and saddles in the DFT code, from a learned potential's search, with the other methods as single points on those structures, scaled to their own lattices. They're at 0 K, with one defect in a small periodic cell. Each activation energy counts from the lowest state in its own cell, so a boundary that binds the mover can have a higher one than the crystal and still carry more. H, B, C, N and O were made to travel only as interstitials. This sort missed its lab check, of activation energies in metals. Differences between guests in one metal were off by 0.41 eV, or 148% of their measured size. Differences between metals' self-diffusion were off by 0.50 eV, or 54% of their measured size. Most guests' measurements are of the triple product, which includes segregation, and were compared with the route's top over the guest in the perfect crystal. The median of three of our higher-energy boundaries stood for a polycrystal. Each was taken in its easiest direction, though a real polycrystal needs the harder ones too."], "members": [{"member": "Al (fcc)", "r²SCAN": -0.19, "PBEsol": -0.15, "RPBE": -0.13}, {"member": "Cu (fcc)", "r²SCAN": -0.18, "PBEsol": -0.19, "RPBE": -0.17}, {"member": "Mo (bcc)", "note": "For Zn as an interstitial, or on a site beside an interstitial Mo atom, at the boundary: at its highest point in either direction the two sides have sheared by 0.4 Å, which one defect couldn't do to a wide boundary, so that barrier may depend on the cell's width.", "r²SCAN": -0.36, "PBEsol": -0.3, "RPBE": -0.3}, {"member": "Rh (fcc)", "note": "For Zn as an interstitial, or on a site beside an interstitial Rh atom, at the boundary: its highest hop along [001] moves 7 atoms at once, by 9.6 Å in all, in a cell only 9.7 Å wide, so its barrier may depend on that width.", "r²SCAN": -0.14, "PBEsol": -0.2, "RPBE": -0.14}, {"member": "Ir (fcc)", "r²SCAN": -0.31, "PBEsol": -0.36, "RPBE": -0.38}], "agreement": {"margin": 0.05, "all methods": {"on_each_member's_sign": {"agree": 5, "disagree": 0}, "on_each_pair's_order": {"agree": 6, "disagree": 0, "too_close_to_tell": 4}}, "PBEsol against r²SCAN": {"on_each_member's_sign": {"agree": 5, "disagree": 0}, "on_each_pair's_order": {"agree": 6, "disagree": 0, "too_close_to_tell": 4}, "mean_difference": -0.004, "mean_absolute_difference_as_percent_of_the_mean_size": 18.6, "mean_absolute_difference_in_changes_between_members_as_percent_of_their_mean_size": 57.9}, "RPBE against r²SCAN": {"on_each_member's_sign": {"agree": 5, "disagree": 0}, "on_each_pair's_order": {"agree": 6, "disagree": 0, "too_close_to_tell": 4}, "mean_difference": 0.012, "mean_absolute_difference_as_percent_of_the_mean_size": 16.9, "mean_absolute_difference_in_changes_between_members_as_percent_of_their_mean_size": 56.1}}}, {"quantity": "activation energy in the easiest direction less the perfect crystal's, in eV", "methods_and_checks": ["r²SCAN forms and saddles in the DFT code, from a learned potential's search, with the other methods as single points on those structures, scaled to their own lattices. They're at 0 K, with one defect in a small periodic cell. Each activation energy counts from the lowest state in its own cell, so a boundary that binds the mover can have a higher one than the crystal and still carry more. H, B, C, N and O were made to travel only as interstitials. This sort missed its lab check, of activation energies in metals. Differences between guests in one metal were off by 0.41 eV, or 148% of their measured size. Differences between metals' self-diffusion were off by 0.50 eV, or 54% of their measured size. Most guests' measurements are of the triple product, which includes segregation, and were compared with the route's top over the guest in the perfect crystal. The median of three of our higher-energy boundaries stood for a polycrystal. Each was taken in its easiest direction, though a real polycrystal needs the harder ones too."], "members": [{"member": "Al (fcc)", "r²SCAN": -0.74, "PBEsol": -0.79, "RPBE": -0.67}, {"member": "Cu (fcc)", "r²SCAN": -1.1, "PBEsol": -1.2, "RPBE": -0.92}, {"member": "Mo (bcc)", "note": "For Zn as an interstitial, or on a site beside an interstitial Mo atom, at the boundary: at its highest point in either direction the two sides have sheared by 0.4 Å, which one defect couldn't do to a wide boundary, so that barrier may depend on the cell's width.", "r²SCAN": -1.88, "PBEsol": -1.9, "RPBE": -1.64}, {"member": "Rh (fcc)", "note": "For Zn as an interstitial, or on a site beside an interstitial Rh atom, at the boundary: its highest hop along [001] moves 7 atoms at once, by 9.6 Å in all, in a cell only 9.7 Å wide, so its barrier may depend on that width.", "r²SCAN": -2.09, "PBEsol": -2.34, "RPBE": -1.98}, {"member": "Ir (fcc)", "r²SCAN": -1.98, "PBEsol": -2.28, "RPBE": -1.87}], "agreement": {"margin": 0.05, "all methods": {"on_each_member's_sign": {"agree": 5, "disagree": 0}, "on_each_pair's_order": {"agree": 10, "disagree": 0}}, "PBEsol against r²SCAN": {"on_each_member's_sign": {"agree": 5, "disagree": 0}, "on_each_pair's_order": {"agree": 10, "disagree": 0}, "mean_difference": -0.144, "mean_absolute_difference_as_percent_of_the_mean_size": 9.2, "mean_absolute_difference_in_changes_between_members_as_percent_of_their_mean_size": 21.2}, "RPBE against r²SCAN": {"on_each_member's_sign": {"agree": 5, "disagree": 0}, "on_each_pair's_order": {"agree": 10, "disagree": 0}, "mean_difference": 0.142, "mean_absolute_difference_as_percent_of_the_mean_size": 9.1, "mean_absolute_difference_in_changes_between_members_as_percent_of_their_mean_size": 11.5}}}, {"quantity": "activation energy of that mover's dilute flux in the easiest direction less the perfect crystal's, in eV (with the segregation energy counted)", "methods_and_checks": ["r²SCAN forms and saddles in the DFT code, from a learned potential's search, with the other methods as single points on those structures, scaled to their own lattices. They're at 0 K, with one defect in a small periodic cell. Each activation energy counts from the lowest state in its own cell, so a boundary that binds the mover can have a higher one than the crystal and still carry more. H, B, C, N and O were made to travel only as interstitials. This sort missed its lab check, of activation energies in metals. Differences between guests in one metal were off by 0.41 eV, or 148% of their measured size. Differences between metals' self-diffusion were off by 0.50 eV, or 54% of their measured size. Most guests' measurements are of the triple product, which includes segregation, and were compared with the route's top over the guest in the perfect crystal. The median of three of our higher-energy boundaries stood for a polycrystal. Each was taken in its easiest direction, though a real polycrystal needs the harder ones too."], "members": [{"member": "Al (fcc)", "r²SCAN": -0.93, "PBEsol": -0.94, "RPBE": -0.8}, {"member": "Cu (fcc)", "r²SCAN": -1.28, "PBEsol": -1.4, "RPBE": -1.09}, {"member": "Mo (bcc)", "note": "For Zn as an interstitial, or on a site beside an interstitial Mo atom, at the boundary: at its highest point in either direction the two sides have sheared by 0.4 Å, which one defect couldn't do to a wide boundary, so that barrier may depend on the cell's width.", "r²SCAN": -2.24, "PBEsol": -2.21, "RPBE": -1.95}, {"member": "Rh (fcc)", "note": "For Zn as an interstitial, or on a site beside an interstitial Rh atom, at the boundary: its highest hop along [001] moves 7 atoms at once, by 9.6 Å in all, in a cell only 9.7 Å wide, so its barrier may depend on that width.", "r²SCAN": -2.23, "PBEsol": -2.54, "RPBE": -2.12}, {"member": "Ir (fcc)", "r²SCAN": -2.29, "PBEsol": -2.64, "RPBE": -2.24}], "agreement": {"margin": 0.05, "all methods": {"on_each_member's_sign": {"agree": 5, "disagree": 0}, "on_each_pair's_order": {"agree": 8, "disagree": 0, "too_close_to_tell": 2}}, "PBEsol against r²SCAN": {"on_each_member's_sign": {"agree": 5, "disagree": 0}, "on_each_pair's_order": {"agree": 8, "disagree": 0, "too_close_to_tell": 2}, "mean_difference": -0.152, "mean_absolute_difference_as_percent_of_the_mean_size": 9.1, "mean_absolute_difference_in_changes_between_members_as_percent_of_their_mean_size": 28.8}, "RPBE against r²SCAN": {"on_each_member's_sign": {"agree": 5, "disagree": 0}, "on_each_pair's_order": {"agree": 8, "disagree": 0, "too_close_to_tell": 2}, "mean_difference": 0.154, "mean_absolute_difference_as_percent_of_the_mean_size": 8.6, "mean_absolute_difference_in_changes_between_members_as_percent_of_their_mean_size": 15.2}}}]}